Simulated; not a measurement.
{"material": "amorphous Si₈₄Y₁₆ oxide", "family": "silicate, aluminate and oxynitride glasses", "design": {"Al": 0, "Mg": 0, "Sr": 0, "La": 0, "Y": 16, "Sc": 0, "Ta": 0, "Ti": 0, "nitrogen": 0}, "nominal_atomic_percent": {"Si": 28.77, "Y": 5.48, "O": 65.75}, "method": "One small cell of this glass, which a learned potential quenched from the melt. r²SCAN in the DFT code relaxed the atoms without spin, in a cell whose volume the potential had set, and HSE06 was run on the result. A gap lies between a cell's highest filled and lowest empty levels at Γ, so tail and defect states count. The formation energy is from the elements' crystals and O₂ and N₂ molecules, with no correction. The quench is many orders of magnitude faster than any real melt's, and the glass has no hydrogen or pores, so a deposited film may be denser or lighter. This composition may crystallise or unmix when it is really melted.", "check_against_measurements": "None of these values has been checked against measurements.", "atoms_in_the_cell": {"O": 52, "Si": 23, "Y": 4}, "shows_crystalline_order": false, "formation_energy_ev_per_atom": -3.035, "r2scan_gap_ev": 5.033, "hse06_gap_ev": 6.135, "relaxation": {"converged": true, "steps": 5, "energy_change_ev": -0.078, "largest_force_left_ev_per_angstrom": 0.034}, "structure_from_the_learned_potential": {"cubic_cell_side_angstrom": 10.562, "positions_angstrom": {"O": [[0.213, 1.992, 4.89], [6.199, 4.151, 3.914], [6.651, 5.975, 2.03], [10.143, 6.146, 0.683], [2.138, 1.034, 6.459], [0.477, 5.152, 9.052], [2.064, 0.714, 9.259], [3.564, 9.116, 9.745], [5.193, 5.956, 6.736], [8.402, 8.635, 0.823], [9.241, 0.118, 2.223], [0.78, 8.089, 6.987], [4.032, 3.956, 7.874], [9.014, 3.962, 4.906], [9.454, 7.474, 9.17], [5.478, 1.876, 5.155], [2.228, 0.739, 3.709], [0.427, 10.009, 5.252], [0.863, 2.692, 8.023], [6.484, 8.265, 6.4], [4.51, 1.195, 9.577], [1.652, 6.45, 2.272], [10.187, 8.225, 2.786], [7.923, 4.356, 0.399], [7.802, 5.95, 6.22], [2.492, 5.948, 6.584], [1.493, 7.432, 4.595], [1.473, 7.476, 9.827], [7.663, 9.085, 3.427], [2.585, 4.427, 1.017], [4.156, 5.588, 2.894], [6.627, 0.153, 6.913], [2.143, 8.991, 2.529], [10.459, 5.866, 5.993], [8.858, 9.173, 6.664], [5.373, 4.635, 0.153], [9.213, 4.123, 7.491], [7.05, 6.719, 10.109], [4.51, 10.005, 3.327], [3.149, 0.412, 1.134], [9.47, 2.681, 2.606], [7.193, 1.565, 3.34], [3.652, 6.959, 0.701], [0.106, 0.058, 7.773], [4.87, 2.468, 2.46], [7.401, 8.999, 8.901], [7.027, 2.698, 8.947], [0.692, 4.2, 3.437], [3.716, 6.621, 8.706], [6.001, 6.718, 4.411], [9.659, 3.005, 9.857], [7.817, 1.772, 0.747]], "Si": [[8.093, 7.955, 9.958], [1.172, 7.814, 3.056], [9.113, 5.016, 6.135], [5.736, 5.587, 3.294], [8.842, 9.073, 2.349], [6.381, 6.683, 5.975], [1.306, 0.804, 5.035], [10.347, 3.754, 8.557], [0.106, 6.6, 9.813], [6.703, 5.445, 0.491], [1.315, 1.137, 7.895], [8.407, 1.483, 2.225], [7.369, 9.341, 7.32], [3.817, 5.515, 7.5], [3.069, 5.842, 1.718], [8.011, 2.931, 10.172], [3.08, 10.311, 2.69], [3.099, 7.543, 9.855], [10.45, 9.423, 6.682], [5.835, 2.564, 3.731], [10.171, 3.218, 4.045], [1.218, 6.801, 6.05], [3.359, 0.132, 10.064]], "Y": [[4.231, 2.943, 0.515], [6.223, 10.178, 4.563], [0.326, 4.364, 1.379], [5.458, 2.132, 7.598]]}}, "structure_relaxed_by_dft": {"cubic_cell_side_angstrom": 10.562, "positions_angstrom": {"O": [[0.21, 2.012, 4.893], [6.209, 4.142, 3.928], [6.692, 5.934, 2.019], [10.153, 6.149, 0.726], [2.132, 1.043, 6.441], [0.487, 5.124, 9.102], [2.093, 0.71, 9.226], [3.548, 9.1, 9.738], [5.147, 5.996, 6.691], [8.418, 8.641, 0.812], [9.24, 0.149, 2.201], [0.777, 8.104, 6.977], [4.059, 3.945, 7.79], [8.989, 3.948, 4.955], [9.437, 7.414, 9.18], [5.493, 1.879, 5.192], [2.219, 0.767, 3.689], [0.426, 10.026, 5.235], [0.869, 2.689, 8.021], [6.5, 8.262, 6.377], [4.533, 1.174, 9.579], [1.681, 6.462, 2.275], [10.208, 8.258, 2.757], [7.932, 4.399, 0.293], [7.766, 5.92, 6.257], [2.458, 5.94, 6.589], [1.464, 7.436, 4.593], [1.464, 7.457, 9.828], [7.689, 9.086, 3.414], [2.577, 4.421, 1.047], [4.189, 5.562, 2.868], [6.619, 0.131, 6.913], [2.165, 8.998, 2.538], [10.431, 5.878, 6.015], [8.86, 9.188, 6.644], [5.37, 4.609, 0.153], [9.208, 4.13, 7.528], [7.01, 6.743, 10.12], [4.506, 10.037, 3.333], [3.155, 0.419, 1.12], [9.444, 2.713, 2.637], [7.185, 1.546, 3.358], [3.658, 6.951, 0.695], [0.109, 0.065, 7.76], [4.858, 2.436, 2.516], [7.416, 8.989, 8.889], [7.061, 2.668, 8.909], [0.646, 4.26, 3.49], [3.704, 6.577, 8.716], [6.031, 6.717, 4.382], [9.668, 2.976, 9.863], [7.785, 1.839, 0.771]], "Si": [[8.086, 7.943, 9.954], [1.181, 7.823, 3.05], [9.091, 5.015, 6.172], [5.764, 5.57, 3.28], [8.859, 9.098, 2.329], [6.372, 6.684, 5.956], [1.3, 0.821, 5.014], [10.354, 3.747, 8.581], [0.101, 6.578, 9.847], [6.692, 5.443, 0.472], [1.319, 1.137, 7.878], [8.391, 1.511, 2.232], [7.375, 9.329, 7.313], [3.805, 5.51, 7.477], [3.086, 5.84, 1.721], [8.015, 2.939, 10.147], [3.082, 10.329, 2.688], [3.089, 7.524, 9.851], [10.452, 9.436, 6.667], [5.838, 2.56, 3.771], [10.15, 3.247, 4.07], [1.196, 6.805, 6.052], [3.377, 0.12, 10.052]], "Y": [[4.239, 2.92, 0.587], [6.236, 10.163, 4.549], [0.336, 4.361, 1.413], [5.471, 2.124, 7.584]]}}, "run_times": ["a learned potential's quench at 7 K/ps in LAMMPS, 4 melts to a run, 4 runs (400 atoms): 3,727 to 3,817 s each on 4 vCPUs (AMD EPYC).", "a learned potential's quench of 6 small cells in LAMMPS (79 atoms): 178 s on 4 vCPUs (AMD EPYC).", "r²SCAN relaxation, 6 runs (79 to 81 atoms): 27 to 95 s each on 16 vCPUs (Intel Xeon).", "r²SCAN single point, 6 runs (79 to 81 atoms): 7 to 13 s each on 16 vCPUs (Intel Xeon).", "HSE06 single point, 6 runs (79 to 81 atoms): 21 to 47 s each on 16 vCPUs (Intel Xeon)."]}